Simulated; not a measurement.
{"material": "amorphous Si₅₃Al₄₁Ti₆ oxynitride with 26% N", "family": "silicate, aluminate and oxynitride glasses", "design": {"Al": 41, "Mg": 0, "Sr": 0, "La": 0, "Y": 0, "Sc": 0, "Ta": 0, "Ti": 6, "nitrogen": 26}, "nominal_atomic_percent": {"Si": 20.48, "Al": 15.84, "Ti": 2.32, "O": 45.41, "N": 15.96}, "method": "One small cell of this glass, which a learned potential quenched from the melt. r²SCAN in the DFT code relaxed the atoms without spin, in a cell whose volume the potential had set, and HSE06 was run on the result. A gap lies between a cell's highest filled and lowest empty levels at Γ, so tail and defect states count. The formation energy is from the elements' crystals and O₂ and N₂ molecules, with no correction. The quench is many orders of magnitude faster than any real melt's, and the glass has no hydrogen or pores, so a deposited film may be denser or lighter. This composition may crystallise, unmix or lose nitrogen when it is really melted.", "check_against_measurements": "None of these values has been checked against measurements.", "atoms_in_the_cell": {"Al": 13, "N": 13, "O": 38, "Si": 17, "Ti": 2}, "shows_crystalline_order": false, "formation_energy_ev_per_atom": -2.447, "r2scan_gap_ev": 1.761, "hse06_gap_ev": 2.944, "relaxation": {"converged": true, "steps": 6, "energy_change_ev": -0.117, "largest_force_left_ev_per_angstrom": 0.034}, "structure_from_the_learned_potential": {"cubic_cell_side_angstrom": 10.107, "positions_angstrom": {"Al": [[9.252, 5.976, 3.435], [9.239, 8.93, 4.275], [7.25, 4.926, 7.73], [1.169, 1.824, 8.741], [5.803, 2.492, 7.462], [7.427, 2.549, 0.319], [0.781, 7.323, 0.036], [9.776, 1.661, 4.164], [1.89, 9.333, 5.019], [0.335, 3.311, 1.634], [2.944, 2.146, 6.037], [3.666, 3.89, 3.394], [6.301, 5.591, 3.156]], "N": [[0.781, 3.288, 9.865], [7.201, 0.985, 1.17], [2.786, 5.525, 3.845], [9.533, 7.202, 4.744], [2.368, 9.683, 3.27], [7.901, 1.807, 3.788], [6.503, 8.314, 0.475], [2.91, 9.382, 0.464], [0.784, 1.929, 2.719], [3.042, 2.369, 4.255], [2.757, 4.269, 1.539], [8.023, 5.428, 9.35], [2.891, 1.975, 9.464]], "O": [[9.388, 8.266, 9.903], [2.922, 0.297, 6.144], [5.477, 4.075, 3.658], [8.664, 6.757, 1.997], [8.743, 9.598, 2.797], [6.166, 7.059, 4.016], [8.772, 3.525, 0.822], [6.219, 9.742, 3.416], [4.189, 7.107, 9.859], [0.409, 4.963, 2.61], [6.023, 6.0, 1.46], [1.77, 7.21, 1.716], [3.584, 1.461, 1.851], [6.925, 3.443, 6.4], [5.529, 5.045, 7.984], [7.665, 9.966, 8.855], [4.135, 3.165, 6.969], [4.01, 8.95, 7.997], [3.038, 4.645, 8.887], [9.214, 8.363, 7.318], [7.878, 4.871, 3.708], [0.148, 0.423, 8.606], [5.372, 0.913, 6.889], [1.816, 7.714, 8.839], [2.071, 7.673, 5.455], [5.14, 0.498, 9.838], [0.353, 5.694, 10.091], [4.266, 7.884, 2.223], [7.637, 8.727, 5.372], [3.48, 5.713, 6.472], [9.573, 3.05, 5.309], [1.057, 5.105, 5.971], [6.708, 2.789, 8.914], [4.976, 8.807, 5.56], [0.232, 0.065, 4.961], [1.421, 2.59, 7.013], [7.713, 6.191, 6.605], [9.474, 4.073, 7.808]], "Si": [[8.562, 7.429, 6.129], [3.654, 0.845, 0.334], [9.164, 9.336, 8.63], [4.395, 9.78, 6.691], [9.52, 4.5, 9.504], [5.211, 7.349, 0.989], [7.471, 0.502, 2.761], [2.304, 6.081, 5.401], [4.03, 4.737, 7.607], [2.392, 1.339, 3.026], [6.615, 9.951, 0.033], [6.187, 8.557, 4.529], [1.968, 5.561, 2.374], [2.513, 3.606, 10.034], [2.827, 8.637, 2.025], [3.243, 8.289, 9.236], [0.314, 3.765, 6.49]], "Ti": [[7.898, 6.884, 0.417], [7.233, 3.331, 4.57]]}}, "structure_relaxed_by_dft": {"cubic_cell_side_angstrom": 10.107, "positions_angstrom": {"Al": [[9.261, 5.971, 3.414], [9.221, 8.937, 4.274], [7.232, 4.955, 7.728], [1.164, 1.817, 8.754], [5.826, 2.465, 7.45], [7.45, 2.52, 0.302], [0.784, 7.339, 0.041], [9.778, 1.676, 4.166], [1.893, 9.325, 5.026], [0.29, 3.276, 1.632], [2.956, 2.153, 6.038], [3.67, 3.884, 3.379], [6.3, 5.621, 3.151]], "N": [[0.763, 3.299, 9.864], [7.179, 0.984, 1.172], [2.805, 5.528, 3.843], [9.51, 7.203, 4.721], [2.377, 9.683, 3.281], [7.892, 1.826, 3.797], [6.486, 8.31, 0.49], [2.907, 9.367, 0.466], [0.782, 1.916, 2.712], [3.045, 2.375, 4.258], [2.797, 4.265, 1.543], [8.047, 5.462, 9.328], [2.874, 1.981, 9.495]], "O": [[9.389, 8.277, 9.896], [2.931, 0.303, 6.16], [5.495, 4.074, 3.643], [8.661, 6.741, 1.977], [8.722, 9.616, 2.807], [6.171, 7.083, 4.01], [8.742, 3.54, 0.837], [6.195, 9.779, 3.444], [4.177, 7.085, 9.867], [0.429, 4.945, 2.611], [6.013, 5.988, 1.449], [1.762, 7.214, 1.725], [3.585, 1.458, 1.855], [6.906, 3.445, 6.374], [5.521, 5.048, 8.028], [7.646, 9.954, 8.858], [4.158, 3.151, 6.978], [4.025, 8.939, 8.012], [3.013, 4.633, 8.863], [9.193, 8.358, 7.31], [7.877, 4.884, 3.701], [0.13, 0.422, 8.598], [5.404, 0.88, 6.902], [1.818, 7.698, 8.828], [2.087, 7.67, 5.476], [5.126, 0.498, 9.841], [0.372, 5.709, 0.001], [4.255, 7.862, 2.234], [7.633, 8.749, 5.37], [3.532, 5.705, 6.456], [9.608, 3.074, 5.304], [1.105, 5.096, 5.978], [6.729, 2.771, 8.902], [4.947, 8.782, 5.559], [0.231, 0.059, 4.964], [1.429, 2.584, 7.022], [7.694, 6.193, 6.58], [9.488, 4.103, 7.789]], "Si": [[8.543, 7.432, 6.113], [3.643, 0.833, 0.344], [9.148, 9.334, 8.62], [4.399, 9.77, 6.7], [9.546, 4.535, 9.49], [5.201, 7.339, 0.997], [7.45, 0.508, 2.767], [2.343, 6.08, 5.407], [4.037, 4.726, 7.617], [2.393, 1.34, 3.023], [6.591, 9.931, 0.033], [6.176, 8.575, 4.537], [1.983, 5.549, 2.367], [2.501, 3.62, 10.039], [2.829, 8.634, 2.038], [3.241, 8.264, 9.241], [0.344, 3.773, 6.497]], "Ti": [[7.908, 6.898, 0.406], [7.208, 3.357, 4.546]]}}, "run_times": ["a learned potential's quench at 7 K/ps in LAMMPS, 4 melts to a run, 4 runs (399 to 401 atoms): 4,850 to 5,254 s each on 4 vCPUs (AMD EPYC).", "a learned potential's quench of 6 small cells in LAMMPS (80 atoms): 336 s on 4 vCPUs (AMD EPYC).", "r²SCAN relaxation, 6 runs (80 to 83 atoms): 13 to 75 s each on 16 vCPUs (AMD EPYC, Intel Xeon).", "r²SCAN single point, 6 runs (80 to 83 atoms): 6 to 19 s each on 16 vCPUs (AMD EPYC, Intel Xeon).", "HSE06 single point, 6 runs (80 to 83 atoms): 13 to 25 s each on 16 vCPUs (AMD EPYC, Intel Xeon)."]}